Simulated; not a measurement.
{"reaction": "Ru(C2H5)Cp(CO)2 + HBr → RuCpBr(CO)2 + C2H6", "what": "Protolysis in the gas: the Br of HBr takes the place of C2H5 on Ru, and that leaves with its H.", "abbreviations": {"Cp": "cyclopentadienyl, C5H5"}, "about": "One reaction of two uncharged molecules in the gas. The first is a precursor for atomic layer or chemical vapour deposition, a fragment of one or the product of its earlier exchanges, and the other a co-reactant, etchant, by-product or radical that it may meet. Such reactions run where doses overlap, and are only analogues of those on a surface. The reaction was listed by rule, so the same pair may react faster in another way, and its molecules may never have been made. Each is taken as a monomer, though some, such as BH3 and many of Al's, dimerise. Formulas show which atoms are joined, and no multiple bonds.", "method": {"program": "PySCF 2.15.1, in Gaussian basis sets with density fitting. Elements beyond Kr have scalar-relativistic core potentials, and lighter ones no relativity.", "search": "The learned potential OrbMol-v2 searched each molecule's shapes, conformers and spins. It sought the path from random guesses with the bonds half made, and by drawing the free molecules together, and followed each saddle down on both sides. Isomers of one complex are taken to interconvert freely.", "structures": "The lowest few forms of each molecule and the lowest path's saddles were relaxed in ωB97X-D3(BJ), in def2-TZVP with def2-SVP on C and H. So were that path's intermediates, and the reactants' complex and the deepest one where the potential binds them by over 34 kJ/mol, in one whole spin. That functional also gave the harmonic vibrations (by finite differences), the dipoles, the Mayer bond orders and the Hirshfeld charges, whose free atoms are spherical, spin-restricted Hartree–Fock ones.", "energies": "Single points on those structures in def2-TZVPD, with no counterpoise correction. ωB97M-V is the main method, and each molecule has the spin that is lowest in it. Open shells are unrestricted, and so is a singlet saddle, pair's complex or molecule with a partly filled d shell, where ωB97X-D3(BJ) finds that lower. Those states were tested for stability only in that functional, from which the others start. The d⁰ molecules of Cr, Ru and Os were tested too, unless a doubt says otherwise, but are taken as open shells only where all four functionals prefer that by 8 kJ/mol or more, since exact exchange favours it. Other singlet molecules are restricted and untested. r²SCAN has no exact exchange, and usually puts barriers too low. Spin–orbit coupling is left out, but for the levels of free O, OH and halogen atoms, which are from separate first-order PBE0 runs in our DFT code.", "thermal_terms": "Ideal gases at 1 bar, of rigid rotors with unscaled harmonic vibrations, each in one conformer. The entropy of modes under about 100 cm⁻¹ is damped by Grimme's formula. All the methods share these terms.", "rates": "Transition-state theory from the free reactants over each saddle, with Eckart's tunnelling. That is in series with their meeting, as hard spheres 5 Å across, and with the products' parting, by detailed balance with such a meeting (or for a single product, with its falling apart at kT/h). They're forward rates, in the limit of high pressure, with any complex in a steady state. An error of 10 kJ/mol changes one eightfold at 300 °C. The shared entropies' error can be tenfold too, and isn't in the spread."}, "known_errors": ["Against measurements on small molecules, ωB97M-V missed three of our five marks. Its reaction enthalpies are off by 7 kJ/mol on average (8%) in 27 cases with no transition metal, which passed, and by 20 (24%) in 14 with one, which missed. Its 16 rates of abstraction are off threefold on average, which passed. Its 12 other rates are off twentyfold, and their changes between like cases by 106%, which missed. The worst are its only two of transition metals: Ti(NMe2)4 with NH3 is ten million times too slow, for no known reason, and Fe(CO)4 with H2, which changes spin, 20,000 times too fast. Its 20 activation energies are off by 7 kJ/mol (42%), which missed. In that order CCSD(T), which lacks that Ti case, is off by 6%, 16%, elevenfold, eightfold and 21%. Four more cases have no calculated rate. Nearly all the rates are of silanes and germanes, and none is of Mo, W, Ru, Rh or Ir, nor of an exchange between centres, a silylation, an addition to an oxo or a transfer of O.", "In 47 random cases with a rate, most of them small, a separate search from other random starts gave one over ten times higher in 1 (2%), by 300,000 times, and over ten times lower in 2.", "DFT refines only the potential's lowest saddle for a stage, unless that fails. "], "molecules": {"Ru(C2H5)Cp(CO)2": {"spin": "singlet", "reacting_bonds": ["Ru–C 2.13 Å, order 0.91"], "charges_e": ["Ru +0.33"], "dipole_D": 2.94, "symmetry_number": 1}, "HBr": {"spin": "singlet", "reacting_bonds": ["H–Br 1.42 Å, order 0.99"], "dipole_D": 0.95, "symmetry_number": 1}, "RuCpBr(CO)2": {"spin": "singlet", "reacting_bonds": ["Ru–Br 2.50 Å, order 0.89"], "charges_e": ["Ru +0.31"], "dipole_D": 5.91, "symmetry_number": 1}, "C2H6": {"spin": "singlet", "reacting_bonds": ["H–C 1.10 Å, order 0.98"], "dipole_D": 0.0, "symmetry_number": 6}}, "reaction_enthalpy_at_298_K_kJ_mol": {"ωB97M-V": -124.5, "PW6B95-D3(BJ)": -126.8, "PBE0-D3(BJ)": -120.0, "r²SCAN-D4": -113.9, "range": "12.9 kJ/mol, 11% of their mean size", "signs": "agree"}, "of_which_zero_point_kJ_mol": 10.1, "reaction_entropy_at_298_K_J_mol_K": 7.8, "ωB97M-V_reaction_free_energy_at_1_bar_kJ_mol": {"100 °C": -127.3, "200 °C": -127.7, "300 °C": -127.9, "400 °C": -127.9}, "paths": [{"whole_spin": "singlet", "tries": 192, "path": "The lowest found. A lower one may exist.", "stages": [{"saddle_between": "the reactants' complex and an intermediate that of the reacting bonds has only the old Ru–C and the new H–C, by descents on the potential, whose saddle is like this one", "imaginary_mode_cm-1": "1211i", "enthalpy_over_the_free_reactants_at_298_K_kJ_mol": {"ωB97M-V": 61.9, "PW6B95-D3(BJ)": 63.2, "PBE0-D3(BJ)": 55.0, "r²SCAN-D4": 56.9, "range": "8.2 kJ/mol, 14% of their mean size", "signs": "agree"}, "of_which_zero_point_kJ_mol": -0.6, "entropy_at_298_K_J_mol_K": -149.2, "parting": ["Ru–C 2.30 Å, order 0.62", "H–Br 1.85 Å, order 0.50"], "forming": ["Ru–Br 3.51 Å, order 0.09", "H–C 1.42 Å, order 0.30"], "other_bonds_between_the_two": ["Ru–H 1.99 Å, order 0.17"], "charge_on_the_first_reactants_atoms_e": 0.38, "structure_Å": "Ru 0.00 0.00 0.00; C 2.24 -0.10 0.49; H 2.09 0.65 1.29; H 2.68 -0.96 1.02; C 3.20 0.40 -0.58; H 3.29 -0.35 -1.39; H 2.86 1.35 -1.04; H 4.20 0.57 -0.17; C -0.53 -1.56 1.51; H 0.23 -2.25 1.88; C -0.83 -0.27 2.04; H -0.42 0.18 2.95; C -1.84 0.31 1.20; H -2.30 1.29 1.33; C -2.13 -0.61 0.15; H -2.86 -0.46 -0.64; C -1.31 -1.78 0.36; H -1.26 -2.66 -0.28; C 0.24 -0.25 -1.87; O 0.32 -0.39 -3.00; C 0.31 1.85 -0.18; O 0.44 2.98 -0.24; Br 1.79 -2.92 -0.77; H 1.57 -1.21 -0.09"}, {"saddle_between": "an intermediate that of the reacting bonds has only the old Ru–C and the new H–C and the products' complex, by descents on the potential, whose saddle is like this one", "imaginary_mode_cm-1": "79i", "enthalpy_over_the_free_reactants_at_298_K_kJ_mol": {"ωB97M-V": 38.4, "PW6B95-D3(BJ)": 31.3, "PBE0-D3(BJ)": 39.7, "r²SCAN-D4": 40.6, "range": "9.3 kJ/mol, 25% of their mean size", "signs": "agree"}, "of_which_zero_point_kJ_mol": 10.9, "entropy_at_298_K_J_mol_K": -135.5, "parting": ["Ru–C 2.78 Å, order 0.20", "H–Br 2.66 Å, order 0.04"], "forming": ["Ru–Br 3.30 Å, order 0.23", "H–C 1.13 Å, order 0.80"], "other_bonds_between_the_two": ["Ru–H 1.98 Å, order 0.16", "C–Br 2.68 Å, order 0.22"], "charge_on_the_first_reactants_atoms_e": 0.49, "structure_Å": "Ru 0.00 0.00 0.00; C -2.34 1.10 -1.01; H -2.66 0.81 0.00; H -2.97 0.56 -1.73; C -2.38 2.61 -1.22; H -1.79 3.14 -0.45; H -1.95 2.87 -2.20; H -3.41 2.99 -1.17; C 0.54 0.36 2.10; H 0.08 -0.19 2.92; C 0.08 1.58 1.56; H -0.77 2.16 1.90; C 0.99 1.95 0.49; H 0.89 2.81 -0.18; C 1.99 0.97 0.38; H 2.77 0.95 -0.38; C 1.68 -0.08 1.33; H 2.28 -0.97 1.52; C 0.70 -0.96 -1.55; O 1.16 -1.75 -2.23; C -1.08 -1.46 0.47; O -1.70 -2.34 0.87; Br 0.69 1.33 -2.94; H -1.31 0.75 -1.29"}]}], "rates": {"°C": [100, 200, 300, 400], "log10_rate_constant_cm3_per_molecule_and_s": {"ωB97M-V": [-22.5, -20.7, -19.5, -18.6], "PW6B95-D3(BJ)": [-22.6, -20.8, -19.6, -18.7], "PBE0-D3(BJ)": [-21.5, -19.9, -18.8, -18.0], "r²SCAN-D4": [-21.8, -20.1, -19.0, -18.2], "range": [1.1, 0.9, 0.8, 0.7]}, "ωB97M-V_log10_chance_per_collision": [-12.9, -11.2, -10.0, -9.1], "ωB97M-V_limited_at_300_°C_by": "a saddle", "ωB97M-V_tunnelling_factor_at_the_highest_saddle": [2.9, 1.9, 1.5, 1.3]}, "run_times": ["search over shapes, conformers and spins, with the learned potential OrbMol-v2, 4 runs (2 to 22 atoms): 12 to 219 s each on 4 vCPUs (AMD EPYC, Intel Xeon).", "ωB97X-D3(BJ) relaxations and vibrations, and single points in four functionals, in PySCF, 2 runs (16 to 22 atoms): 3,893 to 4,046 s each on 8 vCPUs (AMD EPYC).", "ωB97X-D3(BJ) relaxations and vibrations, and single points in four functionals, in PySCF, 2 runs (2 to 8 atoms): 10 to 34 s each on 4 vCPUs (AMD EPYC).", "search for a reaction's path, with the learned potential OrbMol-v2, 2 runs (24 atoms): 1,030 to 1,238 s each on 16 vCPUs (AMD EPYC).", "ωB97X-D3(BJ) saddle search and vibrations, and single points in four functionals, in PySCF, 2 runs (24 atoms): 2,617 to 2,791 s each on 16 vCPUs (AMD EPYC).", "ωB97X-D3(BJ) relaxation of a complex, in PySCF (24 atoms): 1,704 s on 16 vCPUs (AMD EPYC)."]}